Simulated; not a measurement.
{"material": "R-3m Pt₃Te₄(0001) on Imma MgB₇(001)", "family": "metals on semiconductors and insulators", "design": {"substrate": "MgB7", "film": "Pt3Te4", "fit": 1}, "method": "One abrupt interface between two stoichiometric slabs in vacuum, at 0 K, with the film strained to the substrate. Indices are on the axes of each space group's standard setting. Each crystal was relaxed beforehand in r²SCAN+rVV10 in VASP. The learned potential PET-MAD ranked its faces and endings, and with D3 chose the arrangement, and but for magnetic metals and some other magnets set the film's thinning and inner displacements and each slab's far face, which DFT holds as they are. r²SCAN+rVV10 in our DFT code (PAW, 480 eV, dipole correction) relaxed up to 6 Å on each side of the interface, and the same atoms of each slab alone, for up to three pairs of endings. The values are those of the pair with the highest work of separation less the cost of its two cuts, which is the potential's less what the bare slabs gain in DFT. Band edges are those of the unstrained bulk crystals in HSE06, plus any spin–orbit shift from r²SCAN in VASP, lined up by the atoms' potentials in each slab's middle, and followed to the interface along any field there.", "check_against_measurements": {"summary": "The barriers were compared with published measurements on 249 pairs, whatever face was measured and with a pair's two barriers related by its measured gap, and were 0.45 eV off for electrons and 0.53 for holes (root mean square), with the largest misses on wide gaps. Their differences between two substrates under one metal beat predicting none, though for electrons only narrowly without the gaps of over 5 eV, but those between two metals on one substrate didn't: they were 0.44 eV off against 0.38, though 70% of those measured at 0.2 eV or more had the right sign. The works were compared with those of 62 pairs, mostly from liquid drops on ceramics or glass and then raised by 28% (the median by which the solid metals' calculated surface energies exceed their liquids' measured surface tensions), and were 0.76 J/m² too high on average, most of all on nitrides, SiC and diamond, and their differences were worse than predicting none (1.04 against 0.54 J/m²). The dipole is unchecked. Where two metals' barriers were calculated to differ by 0.65 eV or more, the measured difference was typically a third of that, so a ranking of metals is the calculation's, and may not hold in real contacts. The 25 electron barriers that were calculated at 0.6 eV or less, with 1.5 eV or more for holes, were 0.5 eV too low on average. About a fifth of the library was added after this comparison: most of its magnets, ordered alloys and semimetals, every crystal of over 24 atoms, and those with Pr, Nd or a noble gas. Eleven electron barriers with those metals, seven of them Cr's, were then 0.77 eV off, or 0.43 without Cr on BN, which was 2.2 eV too low. Three more were stopped unfinished.", "properties": {"electron barrier": {"bar": "missed, with an error in a change of substrate of 0.63 eV, against a bar of 0.40 and 1.31 for predicting no change", "least_change_taken_as_resolved": "0.65 eV"}, "hole barrier": {"bar": "missed, with an error in a change of substrate of 0.80 eV, against a bar of 0.40 and 1.71 for predicting no change", "least_change_taken_as_resolved": "0.8 eV"}}, "failed": {"a barrier's change between two metals on one substrate": "an error of 0.44 eV, against a bar of 0.40 and 0.38 for predicting no change", "work of separation": "an error in a change of 1.04 J/m², against a bar of 0.45 and 0.54 for predicting no change"}}, "known_limit": "Against measurements of liquid metals on crystals with a gap, this method's works of separation did worse than predicting no change. They are those of ideal, clean faces, and can be many times the measured ones, above all on diamond, SiC and nitrides. Our DFT code often warns that a k-mesh, which is shifted off Γ, lacks the crystal's symmetry. For 107 bulk crystals with that warning, the HSE06 gaps were within 0.1 eV of VASP's. Its effect on the slabs is untested.", "warnings": ["Only those faces of MgB₇ that have small cells were tried, so it may have one of lower energy.", "Nothing tests how far the two crystals would react in time, or whether this interface could be grown. Other faces, endings or oxygen contents can give very different values."], "caution": "Some of these results are doubtful; see the notes after them.", "substrate": {"formula": "MgB7", "space_group": "Imma", "lattice_lengths_A": [5.954, 10.416, 8.092], "face": "(001)", "cells_in_the_ending": 1, "outer_planes_before_relaxing": "Mg, B₆ at 0.7 Å, MgB₂ at 1.0 Å, B₆ at 1.7 Å (the cut goes through a plane of Mg₂, and leaves it partly filled, with Mg)", "on_the_relaxed_bare_face": "each element's outermost atom lies at a depth of 0.0 Å for Mg and 0.8 Å for B", "hse06_gap_eV": 2.15, "r2scan_rvv10_gap_without_spin_orbit_coupling_eV": 1.67, "spin_orbit_coupling_included": false, "bare_ionisation_energy_eV": 5.39, "bare_electron_affinity_eV": 3.24}, "film": {"formula": "Pt3Te4", "space_group": "R-3m", "lattice_lengths_A": [3.997, 3.997, 36.232], "face": "(0001)", "cells_in_the_ending": 1, "outer_planes_before_relaxing": "Te, Pt at 1.2 Å, Pt at 2.7 Å", "on_the_relaxed_bare_face": "each element's outermost atom lies at a depth of 0.0 Å for Te and 1.2 Å for Pt", "note": "The lattice lengths are the unstrained crystal's, and the bare levels the strained film's.", "bare_work_function_eV": 4.77}, "fit": "9 cells of Pt₃Te₄(0001) on 2 of MgB₇(001), with [11-20] along [100], in 124.0 Å² and 319 atoms; the film is strained by +0.3% and −0.7% in the plane and +0.5% along its normal", "values": {"electron_barrier_eV": 0.52, "hole_barrier_eV": 1.63, "work_of_separation_J_per_m2": 1.27, "shortest_distance_across_A": 2.24, "interface_dipole_eV": 1.01}, "standard_errors": {}, "definitions": {"electron_barrier_eV": "The substrate's conduction edge less the Fermi level.", "hole_barrier_eV": "The Fermi level less the substrate's valence edge.", "work_of_separation_J_per_m2": "The energy to part the interface into two relaxed slabs, with the film still strained.", "shortest_distance_across_A": "The shortest distance between an atom of the substrate and one of the film.", "interface_dipole_eV": "How far joining raises the film's levels against the substrate's, from where a common vacuum level puts them."}, "search": ["the learned potential PET-MAD, with D3's dispersion, relaxed 32 placings of 2 pairs of endings, and has a work of separation of 1.35 J/m² for this one", "MgB₇ ends, before relaxing and in one cell of its face, in Mg, B₆ at 0.7 Å, MgB₂ at 1.0 Å, B₆ at 1.7 Å (the cut goes through a plane of Mg₂, and leaves it partly filled, with Mg)", "Pt₃Te₄ ends, before relaxing and in one cell of its face, in Te, Pt at 1.2 Å, Pt at 2.7 Å"], "other_endings": ["in the same DFT with Pt₃Te₄ ending in Te, Pt at 1.4 Å, Te at 2.8 Å, which ranks 0.27 J/m² behind: electron barrier 0.58 eV, hole barrier 1.58 eV, dipole +0.84 eV and work of separation 1.01 J/m², with a bare work function of 4.66 eV for Pt₃Te₄ and Te–B nearest across (its joined cell's furthest atom, of Mg, moved 1.92 Å; less sure, for states deep in a bare slab's gap, a rearranged joined cell, a rearranged bare slab and the start of a reaction or of mixing)"], "bonding": "shortest distance across 2.24 Å (Te–B, the film's atom first); contacts within 1.17 times their covalent radii and 0.7 Å of both atoms' shortest: Te–B 7.3 per nm² at 2.24–2.43 Å, Te–Mg 5.6 per nm² at 2.62–2.80 Å, Pt–Mg 3.2 per nm² at 2.74–3.11 Å", "structure": {"cell_A": [[-11.909, 0.0, 0.0], [-5.954, -10.416, 0.0], [0.0, 0.0, 40.32]], "symbols": "Mg B B B B B B Mg B B B B B B B B B B B B B B B B Mg B B B B B B Mg Mg B B B B B B Mg B B B B B B B B B B B B B B B B Mg B B B B B B Mg Mg B B B B B B Mg B B B B B B B B B B B B B B B B Mg B B B B B B Mg Mg B B B B B B Mg B B B B B B B B B B B B B B B B Mg B B B B B B Mg Mg B B B B B B Mg B B B B B B B B B B B B B B B B Mg B B B B B B Mg Mg B B B B B B Mg B B B B B B B B B B B B B B B B Mg B B B B B B Mg Mg B B B B B B Mg B B B B B B B B B B B B B B B B Mg B B B B B B Mg Mg B B B B B B Mg B B B B B B B B B B B B B B B B Mg B B B B B B Mg Te Pt Te Te Pt Pt Te Te Pt Te Te Pt Pt Te Te Pt Te Te Pt Pt Te Te Pt Te Te Pt Pt Te Te Pt Te Te Pt Pt Te Te Pt Te Te Pt Pt Te Te Pt Te Te Pt Pt Te Te Pt Te Te Pt Pt Te Te Pt Te Te Pt Pt Te", "substrate_atoms": 256, "positions_from_the_learned_potential_A": [[-7.69, -7.81, 6.63], [-8.93, -9.62, 7.23], [-8.94, -6.0, 7.23], [-9.78, -0.63, 7.4], [-8.1, -4.56, 7.4], [-8.1, -0.65, 7.4], [-9.78, -4.58, 7.4], [-5.89, -2.63, 7.49], [-11.89, -6.98, 7.86], [-5.94, -8.64, 7.86], [-7.4, -9.6, 8.16], [-10.45, -6.06, 8.14], [-10.45, -9.56, 8.14], [-7.41, -6.03, 8.16], [-8.94, -1.75, 8.47], [-8.94, -3.46, 8.47], [-8.94, -8.67, 8.76], [-8.94, -6.96, 8.75], [-10.45, -0.8, 8.98], [-7.42, -4.39, 8.98], [-7.42, -0.82, 8.98], [-10.45, -4.41, 8.98], [-11.91, -3.69, 9.55], [-11.91, -1.53, 9.55], [-5.9, -7.81, 10.0], [-8.0, -9.74, 9.89], [-9.86, -5.89, 9.89], [-9.86, -9.74, 9.88], [-8.01, -5.89, 9.89], [-8.93, -0.83, 10.03], [-8.93, -4.38, 10.03], [-10.41, -2.6, 10.63], [-7.45, -2.6, 10.64], [-11.91, -4.34, 11.22], [-11.91, -0.86, 11.22], [-6.89, -5.87, 11.32], [-10.97, -9.76, 11.32], [-10.97, -5.87, 11.32], [-6.9, -9.75, 11.32], [-8.93, -7.81, 11.55], [-8.93, -1.48, 11.71], [-8.93, -3.73, 11.71], [-10.44, -4.39, 12.28], [-7.43, -0.81, 12.28], [-7.43, -4.39, 12.28], [-10.44, -0.81, 12.28], [-11.91, -6.94, 12.44], [-11.91, -8.68, 12.44], [-11.91, -3.48, 12.84], [-11.91, -1.73, 12.84], [-7.43, -6.02, 13.0], [-10.44, -9.6, 13.0], [-10.44, -6.02, 13.0], [-7.43, -9.6, 13.0], [-8.93, -8.94, 13.58], [-8.93, -6.68, 13.58], [-8.93, -2.6, 13.74], [-10.98, -4.54, 13.96], [-6.88, -0.67, 13.96], [-6.88, -4.54, 13.96], [-10.98, -0.67, 13.96], [-11.91, -6.07, 14.07], [-5.95, -9.56, 14.07], [-7.44, -7.81, 14.67], [-10.42, -7.81, 14.67], [-8.93, -9.56, 15.26], [-8.93, -6.07, 15.26], [-9.86, -0.67, 15.37], [-8.0, -4.54, 15.37], [-8.0, -0.67, 15.37], [-9.86, -4.54, 15.37], [-5.95, -2.6, 15.59], [-11.91, -6.68, 15.75], [-11.91, -8.94, 15.75], [-7.46, -9.6, 16.33], [-10.4, -6.02, 16.33], [-10.4, -9.6, 16.33], [-7.46, -6.02, 16.33], [-8.93, -1.73, 16.49], [-8.93, -3.48, 16.49], [-8.93, -8.68, 16.89], [-8.93, -6.94, 16.89], [-10.4, -0.81, 17.05], [-7.46, -4.39, 17.05], [-7.46, -0.81, 17.05], [-10.4, -4.39, 17.05], [-11.91, -3.73, 17.62], [-11.91, -1.48, 17.62], [-11.69, -7.81, 17.8], [-8.0, -9.78, 18.0], [-9.87, -5.87, 18.02], [-9.87, -9.76, 18.03], [-8.0, -5.85, 18.0], [-8.93, -0.87, 18.1], [-8.93, -4.35, 18.13], [-10.43, -2.61, 18.71], [-7.46, -2.61, 18.68], [-11.91, -4.34, 19.32], [-11.91, -0.86, 19.32], [-6.9, -5.87, 19.4], [-10.98, -9.77, 19.48], [-10.97, -5.86, 19.43], [-6.9, -9.77, 19.42], [-8.61, -7.83, 19.27], [-8.94, -1.53, 19.8], [-8.94, -3.7, 19.85], [-10.43, -4.39, 20.43], [-7.47, -0.8, 20.31], [-7.42, -4.45, 20.41], [-10.41, -0.78, 20.34], [-5.95, -6.98, 20.42], [-11.95, -8.68, 20.53], [-11.93, -3.47, 20.95], [-11.86, -1.69, 20.96], [-7.44, -6.12, 21.1], [-10.47, -9.61, 21.22], [-10.43, -6.04, 21.14], [-7.43, -9.54, 21.15], [-8.92, -8.69, 21.43], [-8.92, -6.96, 21.38], [-8.23, -2.68, 21.78], [-11.15, -4.64, 22.04], [-7.02, -0.56, 21.94], [-6.74, -4.74, 22.07], [-10.89, -0.49, 21.98], [-12.03, -6.08, 21.98], [-5.87, -9.41, 22.02], [-10.64, -7.77, 22.56], [-13.64, -7.81, 6.63], [-14.89, -9.62, 7.23], [-14.89, -6.0, 7.23], [-3.82, -0.63, 7.4], [-14.05, -4.56, 7.4], [-2.14, -0.65, 7.4], [-3.83, -4.58, 7.4], [-11.84, -2.63, 7.49], [-5.94, -6.98, 7.86], [-11.89, -8.64, 7.86], [-13.36, -9.6, 8.16], [-4.5, -6.06, 8.14], [-16.41, -9.56, 8.14], [-13.36, -6.03, 8.16], [-2.98, -1.75, 8.47], [-2.99, -3.46, 8.47], [-14.89, -8.67, 8.76], [-14.89, -6.96, 8.75], [-4.49, -0.8, 8.98], [-13.38, -4.39, 8.98], [-1.47, -0.82, 8.98], [-4.49, -4.41, 8.98], [-5.96, -3.69, 9.55], [-5.96, -1.53, 9.55], [-11.86, -7.81, 10.0], [-13.96, -9.74, 9.89], [-3.91, -5.89, 9.89], [-15.82, -9.74, 9.88], [-13.96, -5.89, 9.89], [-2.98, -0.83, 10.03], [-2.98, -4.38, 10.03], [-4.46, -2.6, 10.63], [-1.5, -2.6, 10.64], [-5.95, -4.34, 11.22], [-5.95, -0.86, 11.22], [-12.85, -5.87, 11.32], [-16.92, -9.76, 11.32], [-5.01, -5.87, 11.32], [-12.85, -9.75, 11.32], [-14.89, -7.81, 11.55], [-2.98, -1.48, 11.71], [-2.98, -3.73, 11.71], [-4.48, -4.39, 12.28], [-1.47, -0.81, 12.28], [-13.38, -4.39, 12.28], [-4.48, -0.81, 12.28], [-5.95, -6.94, 12.44], [-5.95, -8.68, 12.44], [-5.95, -3.48, 12.84], [-5.95, -1.73, 12.84], [-13.38, -6.02, 13.0], [-16.39, -9.6, 13.0], [-4.48, -6.02, 13.0], [-13.38, -9.6, 13.0], [-14.89, -8.94, 13.58], [-14.89, -6.68, 13.58], [-2.98, -2.6, 13.74], [-5.03, -4.54, 13.96], [-0.93, -0.67, 13.96], [-12.84, -4.54, 13.96], [-5.03, -0.67, 13.96], [-5.95, -6.07, 14.07], [-11.91, -9.56, 14.07], [-13.4, -7.81, 14.67], [-16.37, -7.81, 14.67], [-14.89, -9.56, 15.26], [-14.89, -6.07, 15.26], [-3.9, -0.67, 15.37], [-13.96, -4.54, 15.37], [-2.05, -0.67, 15.37], [-3.9, -4.54, 15.37], [-11.91, -2.6, 15.59], [-5.95, -6.68, 15.75], [-5.95, -8.94, 15.75], [-13.42, -9.6, 16.33], [-4.45, -6.02, 16.33], [-16.36, -9.6, 16.33], [-13.42, -6.02, 16.33], [-2.98, -1.73, 16.49], [-2.98, -3.48, 16.49], [-14.89, -8.68, 16.89], [-14.89, -6.94, 16.89], [-4.45, -0.81, 17.05], [-13.42, -4.39, 17.05], [-1.51, -0.81, 17.05], [-4.45, -4.39, 17.05], [-5.95, -3.73, 17.62], [-5.95, -1.48, 17.62], [-5.71, -7.81, 17.79], [-13.94, -9.77, 17.98], [-3.91, -5.86, 17.99], [-15.82, -9.76, 17.99], [-13.94, -5.86, 17.98], [-2.98, -0.86, 18.14], [-2.98, -4.33, 18.1], [-4.48, -2.6, 18.73], [-1.51, -2.59, 18.69], [-5.96, -4.35, 19.32], [-5.96, -0.87, 19.33], [-12.83, -5.87, 19.37], [-16.92, -9.76, 19.38], [-5.03, -5.87, 19.37], [-12.84, -9.76, 19.39], [-14.67, -7.81, 19.25], [-2.99, -1.51, 19.89], [-2.99, -3.7, 19.81], [-4.47, -4.43, 20.34], [-1.45, -0.78, 20.43], [-13.41, -4.42, 20.3], [-4.51, -0.82, 20.49], [-11.94, -6.97, 20.49], [-5.95, -8.67, 20.44], [-5.94, -3.53, 20.98], [-6.02, -1.74, 20.98], [-13.47, -6.09, 21.05], [-16.33, -9.52, 21.03], [-4.44, -6.12, 21.03], [-13.5, -9.55, 21.04], [-14.91, -8.62, 21.37], [-14.9, -6.99, 21.35], [-2.27, -2.6, 21.77], [-4.98, -4.73, 21.96], [-0.74, -0.52, 22.08], [-12.88, -4.66, 21.9], [-5.27, -0.59, 22.11], [-5.91, -6.26, 22.0], [-12.13, -9.51, 22.1], [-15.06, -7.12, 23.77], [-7.01, -4.66, 33.69], [-5.02, -3.49, 32.28], [-7.01, -2.33, 30.89], [-7.05, -4.59, 28.18], [-5.05, -3.44, 26.89], [-5.09, -5.71, 25.43], [-7.14, -4.47, 24.3], [-10.98, -4.66, 33.69], [-8.99, -3.49, 32.28], [-10.98, -2.33, 30.89], [-10.97, -4.6, 28.17], [-9.02, -3.39, 26.9], [-9.02, -5.74, 25.53], [-10.96, -4.53, 24.3], [-3.04, -4.66, 33.69], [-12.96, -3.49, 32.28], [-3.04, -2.33, 30.89], [-3.06, -4.69, 27.95], [-12.97, -3.52, 26.82], [-12.93, -5.83, 25.38], [-3.32, -4.4, 23.64], [-5.02, -1.19, 33.69], [-3.04, -0.02, 32.28], [-10.98, -9.27, 30.89], [-5.03, -1.17, 28.18], [-2.98, -0.06, 27.01], [-3.07, -2.34, 25.43], [-5.01, -1.1, 24.3], [-8.99, -1.19, 33.69], [-7.01, -0.02, 32.28], [-14.95, -9.27, 30.89], [-8.98, -1.14, 28.17], [-7.01, -0.0, 26.96], [-7.08, -2.19, 25.46], [-9.28, -0.97, 23.64], [-1.05, -1.19, 33.69], [-10.98, -0.02, 32.28], [-7.01, -9.27, 30.89], [-0.95, -1.24, 28.13], [-16.86, -10.4, 26.87], [-10.94, -2.23, 25.4], [-1.1, -1.08, 24.28], [-8.99, -8.13, 33.69], [-7.01, -6.96, 32.28], [-8.99, -5.8, 30.89], [-8.99, -8.12, 28.19], [-7.02, -6.91, 26.96], [-6.96, -9.25, 25.58], [-8.9, -8.07, 24.48], [-12.96, -8.13, 33.69], [-10.98, -6.96, 32.28], [-12.96, -5.8, 30.89], [-13.02, -8.06, 28.13], [-10.96, -6.94, 26.96], [-10.89, -9.28, 25.63], [-12.74, -8.34, 24.13], [-5.02, -8.13, 33.69], [-14.95, -6.96, 32.28], [-5.02, -5.8, 30.89], [-4.99, -8.09, 28.07], [-14.97, -6.99, 26.67], [-14.91, -9.35, 25.35], [-5.71, -7.86, 23.63]], "relaxed_positions_A": [[-7.69, -7.81, 6.63], [-8.93, -9.62, 7.23], [-8.94, -6.0, 7.23], [-9.78, -0.63, 7.4], [-8.1, -4.56, 7.4], [-8.1, -0.65, 7.4], [-9.78, -4.58, 7.4], [-5.89, -2.63, 7.49], [-11.89, -6.98, 7.86], [-5.94, -8.64, 7.86], [-7.4, -9.6, 8.16], [-10.45, -6.06, 8.14], [-10.45, -9.56, 8.14], [-7.41, -6.03, 8.16], [-8.94, -1.75, 8.47], [-8.94, -3.46, 8.47], [-8.94, -8.67, 8.76], [-8.94, -6.96, 8.75], [-10.45, -0.8, 8.98], [-7.42, -4.39, 8.98], [-7.42, -0.82, 8.98], [-10.45, -4.41, 8.98], [-11.91, -3.69, 9.55], [-11.91, -1.53, 9.55], [-5.9, -7.81, 10.0], [-8.0, -9.74, 9.89], [-9.86, -5.89, 9.89], [-9.86, -9.74, 9.88], [-8.01, -5.89, 9.89], [-8.93, -0.83, 10.03], [-8.93, -4.38, 10.03], [-10.41, -2.6, 10.63], [-7.45, -2.6, 10.64], [-11.91, -4.34, 11.22], [-11.91, -0.86, 11.22], [-6.89, -5.87, 11.32], [-10.97, -9.76, 11.32], [-10.97, -5.87, 11.32], [-6.9, -9.75, 11.32], [-8.93, -7.81, 11.55], [-8.93, -1.48, 11.71], [-8.93, -3.73, 11.71], [-10.44, -4.39, 12.28], [-7.43, -0.81, 12.28], [-7.43, -4.39, 12.28], [-10.44, -0.81, 12.28], [-11.91, -6.94, 12.44], [-11.91, -8.68, 12.44], [-11.91, -3.48, 12.84], [-11.91, -1.73, 12.84], [-7.43, -6.02, 13.0], [-10.44, -9.6, 13.0], [-10.44, -6.02, 13.0], [-7.43, -9.6, 13.0], [-8.93, -8.94, 13.58], [-8.93, -6.68, 13.58], [-8.93, -2.6, 13.74], [-10.98, -4.54, 13.96], [-6.88, -0.67, 13.96], [-6.88, -4.54, 13.96], [-10.98, -0.67, 13.96], [-11.91, -6.07, 14.07], [-5.95, -9.56, 14.07], [-7.44, -7.81, 14.67], [-10.42, -7.81, 14.67], [-8.93, -9.56, 15.26], [-8.93, -6.07, 15.26], [-9.86, -0.67, 15.37], [-8.0, -4.54, 15.37], [-8.0, -0.67, 15.37], [-9.86, -4.54, 15.37], [-5.95, -2.6, 15.59], [-11.91, -6.68, 15.75], [-11.91, -8.94, 15.75], [-7.46, -9.6, 16.33], [-10.4, -6.02, 16.33], [-10.4, -9.6, 16.33], [-7.46, -6.02, 16.33], [-8.93, -1.73, 16.49], [-8.93, -3.48, 16.49], [-8.93, -8.68, 16.89], [-8.93, -6.94, 16.89], [-10.4, -0.81, 17.05], [-7.46, -4.39, 17.05], [-7.46, -0.81, 17.05], [-10.4, -4.39, 17.05], [-11.91, -3.73, 17.62], [-11.91, -1.48, 17.62], [-11.67, -7.82, 17.8], [-8.0, -9.78, 18.01], [-9.87, -5.86, 18.01], [-9.87, -9.77, 18.03], [-8.0, -5.85, 17.99], [-8.94, -0.88, 18.1], [-8.94, -4.35, 18.12], [-10.44, -2.61, 18.75], [-7.45, -2.61, 18.71], [-11.91, -4.35, 19.33], [-11.91, -0.86, 19.34], [-6.89, -5.87, 19.39], [-10.99, -9.77, 19.48], [-10.98, -5.87, 19.42], [-6.89, -9.77, 19.42], [-8.56, -7.83, 19.28], [-8.95, -1.48, 19.78], [-8.94, -3.76, 19.83], [-10.43, -4.41, 20.44], [-7.48, -0.78, 20.33], [-7.43, -4.46, 20.41], [-10.41, -0.77, 20.35], [-5.96, -6.98, 20.42], [-11.96, -8.67, 20.51], [-11.92, -3.49, 20.97], [-11.86, -1.69, 20.98], [-7.45, -6.14, 21.09], [-10.47, -9.57, 21.22], [-10.43, -6.07, 21.12], [-7.44, -9.52, 21.15], [-8.93, -8.66, 21.4], [-8.92, -6.99, 21.34], [-8.37, -2.71, 21.75], [-11.14, -4.68, 22.07], [-7.02, -0.53, 21.96], [-6.77, -4.75, 22.08], [-10.9, -0.48, 21.99], [-12.03, -6.14, 22.01], [-5.88, -9.4, 22.04], [-10.5, -7.73, 22.67], [-13.64, -7.81, 6.63], [-14.89, -9.62, 7.23], [-14.89, -6.0, 7.23], [-3.82, -0.63, 7.4], [-14.05, -4.56, 7.4], [-2.14, -0.65, 7.4], [-3.83, -4.58, 7.4], [-11.84, -2.63, 7.49], [-5.94, -6.98, 7.86], [-11.89, -8.64, 7.86], [-13.36, -9.6, 8.16], [-4.5, -6.06, 8.14], [-16.41, -9.56, 8.14], [-13.36, -6.03, 8.16], [-2.98, -1.75, 8.47], [-2.99, -3.46, 8.47], [-14.89, -8.67, 8.76], [-14.89, -6.96, 8.75], [-4.49, -0.8, 8.98], [-13.38, -4.39, 8.98], [-1.47, -0.82, 8.98], [-4.49, -4.41, 8.98], [-5.96, -3.69, 9.55], [-5.96, -1.53, 9.55], [-11.86, -7.81, 10.0], [-13.96, -9.74, 9.89], [-3.91, -5.89, 9.89], [-15.82, -9.74, 9.88], [-13.96, -5.89, 9.89], [-2.98, -0.83, 10.03], [-2.98, -4.38, 10.03], [-4.46, -2.6, 10.63], [-1.5, -2.6, 10.64], [-5.95, -4.34, 11.22], [-5.95, -0.86, 11.22], [-12.85, -5.87, 11.32], [-16.92, -9.76, 11.32], [-5.01, -5.87, 11.32], [-12.85, -9.75, 11.32], [-14.89, -7.81, 11.55], [-2.98, -1.48, 11.71], [-2.98, -3.73, 11.71], [-4.48, -4.39, 12.28], [-1.47, -0.81, 12.28], [-13.38, -4.39, 12.28], [-4.48, -0.81, 12.28], [-5.95, -6.94, 12.44], [-5.95, -8.68, 12.44], [-5.95, -3.48, 12.84], [-5.95, -1.73, 12.84], [-13.38, -6.02, 13.0], [-16.39, -9.6, 13.0], [-4.48, -6.02, 13.0], [-13.38, -9.6, 13.0], [-14.89, -8.94, 13.58], [-14.89, -6.68, 13.58], [-2.98, -2.6, 13.74], [-5.03, -4.54, 13.96], [-0.93, -0.67, 13.96], [-12.84, -4.54, 13.96], [-5.03, -0.67, 13.96], [-5.95, -6.07, 14.07], [-11.91, -9.56, 14.07], [-13.4, -7.81, 14.67], [-16.37, -7.81, 14.67], [-14.89, -9.56, 15.26], [-14.89, -6.07, 15.26], [-3.9, -0.67, 15.37], [-13.96, -4.54, 15.37], [-2.05, -0.67, 15.37], [-3.9, -4.54, 15.37], [-11.91, -2.6, 15.59], [-5.95, -6.68, 15.75], [-5.95, -8.94, 15.75], [-13.42, -9.6, 16.33], [-4.45, -6.02, 16.33], [-16.36, -9.6, 16.33], [-13.42, -6.02, 16.33], [-2.98, -1.73, 16.49], [-2.98, -3.48, 16.49], [-14.89, -8.68, 16.89], [-14.89, -6.94, 16.89], [-4.45, -0.81, 17.05], [-13.42, -4.39, 17.05], [-1.51, -0.81, 17.05], [-4.45, -4.39, 17.05], [-5.95, -3.73, 17.62], [-5.95, -1.48, 17.62], [-5.69, -7.81, 17.79], [-13.95, -9.77, 17.99], [-3.91, -5.86, 17.99], [-15.82, -9.77, 17.99], [-13.95, -5.85, 17.98], [-2.99, -0.86, 18.14], [-2.98, -4.33, 18.11], [-4.49, -2.6, 18.76], [-1.5, -2.6, 18.72], [-5.96, -4.35, 19.33], [-5.97, -0.86, 19.35], [-12.85, -5.88, 19.37], [-16.94, -9.76, 19.38], [-5.03, -5.87, 19.38], [-12.85, -9.75, 19.39], [-14.63, -7.8, 19.29], [-2.99, -1.47, 19.88], [-2.99, -3.74, 19.8], [-4.47, -4.44, 20.36], [-1.46, -0.77, 20.44], [-13.42, -4.44, 20.33], [-4.51, -0.81, 20.49], [-11.95, -6.97, 20.47], [-5.95, -8.67, 20.44], [-5.95, -3.53, 20.99], [-6.03, -1.73, 21.0], [-13.47, -6.11, 21.06], [-16.34, -9.5, 21.04], [-4.45, -6.13, 21.04], [-13.5, -9.52, 21.04], [-14.92, -8.63, 21.36], [-14.92, -6.98, 21.36], [-2.35, -2.59, 21.78], [-5.01, -4.73, 21.99], [-0.75, -0.52, 22.1], [-12.87, -4.69, 21.94], [-5.27, -0.57, 22.13], [-5.93, -6.26, 22.02], [-12.11, -9.48, 22.11], [-15.07, -7.14, 23.76], [-6.98, -4.63, 33.77], [-5.0, -3.47, 32.36], [-6.98, -2.3, 30.97], [-7.01, -4.58, 28.26], [-5.02, -3.44, 26.98], [-5.08, -5.72, 25.5], [-7.12, -4.46, 24.37], [-10.95, -4.63, 33.77], [-8.97, -3.47, 32.36], [-10.95, -2.3, 30.97], [-10.93, -4.58, 28.26], [-8.97, -3.36, 27.03], [-9.01, -5.68, 25.62], [-10.93, -4.49, 24.36], [-3.01, -4.63, 33.77], [-12.94, -3.47, 32.36], [-3.01, -2.3, 30.97], [-3.02, -4.66, 28.01], [-12.93, -3.47, 26.92], [-12.88, -5.79, 25.5], [-3.37, -4.39, 23.68], [-5.0, -1.16, 33.77], [-3.01, 0.0, 32.36], [-10.95, -9.25, 30.97], [-5.02, -1.17, 28.24], [-2.98, -0.04, 27.12], [-3.05, -2.32, 25.52], [-5.0, -1.1, 24.38], [-8.97, -1.16, 33.77], [-6.98, 0.0, 32.36], [-14.92, -9.25, 30.97], [-8.96, -1.13, 28.26], [-6.99, 0.0, 27.04], [-7.06, -2.18, 25.55], [-9.25, -0.94, 23.65], [-1.03, -1.16, 33.77], [-10.95, 0.0, 32.36], [-6.98, -9.25, 30.97], [-0.92, -1.21, 28.21], [-16.82, -10.4, 26.95], [-10.89, -2.2, 25.5], [-1.07, -1.09, 24.36], [-8.97, -8.11, 33.77], [-6.98, -6.94, 32.36], [-8.97, -5.77, 30.97], [-8.97, -8.11, 28.33], [-7.02, -6.9, 27.05], [-6.95, -9.26, 25.66], [-8.91, -8.04, 24.72], [-12.94, -8.11, 33.77], [-10.95, -6.94, 32.36], [-12.94, -5.77, 30.97], [-12.98, -8.06, 28.2], [-10.92, -6.93, 27.07], [-10.91, -9.28, 25.7], [-12.69, -8.28, 24.14], [-5.0, -8.11, 33.77], [-14.92, -6.94, 32.36], [-5.0, -5.77, 30.97], [-4.97, -8.07, 28.11], [-14.92, -6.95, 26.77], [-14.89, -9.32, 25.41], [-5.74, -7.86, 23.66]], "largest_force_eV_per_A": 0.041}, "notes_on_the_results": {"warnings": ["Alone, the slab of MgB₇ has states deep in its gap, as a face that isn't fully reconstructed does. Its bare levels, the dipole and the work may therefore be far from a real surface's, and so may the line-up where the crystals hardly bond.", "The joined cell has rearranged, moving an atom of Mg in MgB₇ by 1.8 Å, and another search could end elsewhere.", "The crystals have begun to react or mix, and the values include that. These atoms have lost at least half of their shortest bonds to their own crystal, and are bonded to the other: 1 Mg of MgB₇ (from B to Te).", "Alone, the slab of MgB₇ has rearranged, moving an atom of Mg by 3.0 Å. Its bare levels are that slab's, and the work is measured against it."]}, "run_times": ["structure search with the learned potential PET-MAD and D3 (319 atoms): 1,116 s on 16 vCPUs (AMD EPYC).", "r²SCAN+rVV10 potentials and edges of a bulk crystal in our DFT code (32 atoms): 11 s on 16 vCPUs (Intel Xeon).", "HSE06 band edges of a bulk crystal in our DFT code (32 atoms): 22 s on 16 vCPUs (Intel Xeon).", "r²SCAN+rVV10 relaxation of a slab in our DFT code, 5 runs (63 to 319 atoms): 80 to 804 s each on 16 vCPUs (Intel Xeon).", "r²SCAN+rVV10 single point of a slab in our DFT code, 2 runs (319 atoms): 317 to 360 s each on 60 vCPUs (Intel Xeon).", "r²SCAN+rVV10 single point of a slab in our DFT code, 3 runs (63 to 256 atoms): 99 to 239 s each on 16 vCPUs (AMD EPYC, Intel Xeon)."]}